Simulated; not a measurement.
{"series": "Diffusion of the host's own atoms along the (10-11)[1-210] symmetric tilt boundary of metals", "what_changes": "the host", "about": "These values are gathered from the members' own records, and the series may have further members that aren't given here. A pair of members is compared in the methods that have both. The methods disagree on it if two put it in opposite orders, each by more than any stated margin, and it's otherwise too close to tell if one is within that margin. Signs are counted likewise. A percentage is null where the mean size is within the margin. Agreement between methods doesn't show that they're right.", "quantities": [{"quantity": "activation energy in the easiest direction, in eV", "methods_and_checks": [{"for": ["Ti (hcp)", "Ru (hcp)"], "about": "r²SCAN forms and saddles in the DFT code, from a learned potential's search, with the other methods as single points on those structures, scaled to their own lattices. They're at 0 K, with one defect in a small periodic cell. Each activation energy counts from the lowest state in its own cell, so a boundary that binds the mover can have a higher one than the crystal and still carry more. H, B, C, N and O were made to travel only as interstitials. This sort missed its lab check, of activation energies in metals. Differences between guests in one metal were off by 0.41 eV, or 148% of their measured size. Differences between metals' self-diffusion were off by 0.50 eV, or 54% of their measured size. Most guests' measurements are of the triple product, which includes segregation, and were compared with the route's top over the guest in the perfect crystal. The median of three of our higher-energy boundaries stood for a polycrystal. Each was taken in its easiest direction, though a real polycrystal needs the harder ones too."}, {"for": ["Co (hcp)"], "about": "Each activation energy counts from the lowest state in its own cell, so a boundary that binds the mover can have a higher one than the crystal and still carry more. H, B, C, N and O were made to travel only as interstitials. This sort missed its lab check, of activation energies in metals. Differences between guests in one metal were off by 0.41 eV, or 148% of their measured size. Differences between metals' self-diffusion were off by 0.50 eV, or 54% of their measured size. Most guests' measurements are of the triple product, which includes segregation, and were compared with the route's top over the guest in the perfect crystal. The median of three of our higher-energy boundaries stood for a polycrystal. Each was taken in its easiest direction, though a real polycrystal needs the harder ones too."}], "members": [{"member": "Ti (hcp)", "r²SCAN": 1.71, "PBEsol": 1.59, "RPBE": 1.59}, {"member": "Co (hcp)"}, {"member": "Ru (hcp)", "r²SCAN": 3.47, "PBEsol": 3.69, "RPBE": 3.25}]}, {"quantity": "activation energy in the easiest direction less the perfect crystal's, in eV", "methods_and_checks": [{"for": ["Ti (hcp)", "Ru (hcp)"], "about": "r²SCAN forms and saddles in the DFT code, from a learned potential's search, with the other methods as single points on those structures, scaled to their own lattices. They're at 0 K, with one defect in a small periodic cell. Each activation energy counts from the lowest state in its own cell, so a boundary that binds the mover can have a higher one than the crystal and still carry more. H, B, C, N and O were made to travel only as interstitials. This sort missed its lab check, of activation energies in metals. Differences between guests in one metal were off by 0.41 eV, or 148% of their measured size. Differences between metals' self-diffusion were off by 0.50 eV, or 54% of their measured size. Most guests' measurements are of the triple product, which includes segregation, and were compared with the route's top over the guest in the perfect crystal. The median of three of our higher-energy boundaries stood for a polycrystal. Each was taken in its easiest direction, though a real polycrystal needs the harder ones too."}, {"for": ["Co (hcp)"], "about": "Each activation energy counts from the lowest state in its own cell, so a boundary that binds the mover can have a higher one than the crystal and still carry more. H, B, C, N and O were made to travel only as interstitials. This sort missed its lab check, of activation energies in metals. Differences between guests in one metal were off by 0.41 eV, or 148% of their measured size. Differences between metals' self-diffusion were off by 0.50 eV, or 54% of their measured size. Most guests' measurements are of the triple product, which includes segregation, and were compared with the route's top over the guest in the perfect crystal. The median of three of our higher-energy boundaries stood for a polycrystal. Each was taken in its easiest direction, though a real polycrystal needs the harder ones too."}], "members": [{"member": "Ti (hcp)", "r²SCAN": -1.15, "PBEsol": -1.05, "RPBE": -1.09}, {"member": "Co (hcp)"}, {"member": "Ru (hcp)", "r²SCAN": -1.8, "PBEsol": -1.88, "RPBE": -1.66}]}]}